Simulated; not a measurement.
{"reaction": "ReF6 + N2H4 → Re(NH2NH)F5 + HF", "what": "Protolysis in the gas: the NH2NH of N2H4 takes the place of F on Re, and that leaves with its H.", "about": "One reaction of two uncharged molecules in the gas. The first is a precursor for atomic layer or chemical vapour deposition, a fragment of one or the product of its earlier exchanges, and the other a co-reactant, etchant, by-product or radical that it may meet. Such reactions run where doses overlap, and are only analogues of those on a surface. The reaction was listed by rule, so the same pair may react faster in another way, and its molecules may never have been made. Each is taken as a monomer, though some, such as BH3 and many of Al's, dimerise. Formulas show which atoms are joined, and no multiple bonds.", "method": {"program": "PySCF 2.15.1, in Gaussian basis sets with density fitting. Elements beyond Kr have scalar-relativistic core potentials, and lighter ones no relativity.", "search": "The learned potential OrbMol-v2 searched each molecule's shapes, conformers and spins. It sought the path from random guesses with the bonds half made, and by drawing the free molecules together, and followed each saddle down on both sides. Isomers of one complex are taken to interconvert freely.", "structures": "The lowest few forms of each molecule and the lowest path's saddles were relaxed in ωB97X-D3(BJ), in def2-TZVP with def2-SVP on C and H. So were that path's intermediates, and the reactants' complex and the deepest one where the potential binds them by over 34 kJ/mol, in one whole spin. That functional also gave the harmonic vibrations (by finite differences), the dipoles, the Mayer bond orders and the Hirshfeld charges, whose free atoms are spherical, spin-restricted Hartree–Fock ones.", "energies": "Single points on those structures in def2-TZVPD, with no counterpoise correction. ωB97M-V is the main method, and each molecule has the spin that is lowest in it. Open shells are unrestricted, and so is a singlet saddle, pair's complex or molecule with a partly filled d shell, where ωB97X-D3(BJ) finds that lower. Those states were tested for stability only in that functional, from which the others start. The d⁰ molecules of Cr, Ru and Os were tested too, unless a doubt says otherwise, but are taken as open shells only where all four functionals prefer that by 8 kJ/mol or more, since exact exchange favours it. Other singlet molecules are restricted and untested. r²SCAN has no exact exchange, and usually puts barriers too low. Spin–orbit coupling is left out, but for the levels of free O, OH and halogen atoms, which are from separate first-order PBE0 runs in our DFT code.", "thermal_terms": "Ideal gases at 1 bar, of rigid rotors with unscaled harmonic vibrations, each in one conformer. The entropy of modes under about 100 cm⁻¹ is damped by Grimme's formula. All the methods share these terms.", "rates": "Transition-state theory from the free reactants over each saddle, with Eckart's tunnelling. That is in series with their meeting, as hard spheres 5 Å across, and with the products' parting, by detailed balance with such a meeting (or for a single product, with its falling apart at kT/h). They're forward rates, in the limit of high pressure, with any complex in a steady state. An error of 10 kJ/mol changes one eightfold at 300 °C. The shared entropies' error can be tenfold too, and isn't in the spread."}, "known_errors": ["Against measurements on small molecules, ωB97M-V missed three of our five marks. Its reaction enthalpies are off by 7 kJ/mol on average (8%) in 27 cases with no transition metal, which passed, and by 20 (24%) in 14 with one, which missed. Its 16 rates of abstraction are off threefold on average, which passed. Its 12 other rates are off twentyfold, and their changes between like cases by 106%, which missed. The worst are its only two of transition metals: Ti(NMe2)4 with NH3 is ten million times too slow, for no known reason, and Fe(CO)4 with H2, which changes spin, 20,000 times too fast. Its 20 activation energies are off by 7 kJ/mol (42%), which missed. In that order CCSD(T), which lacks that Ti case, is off by 6%, 16%, elevenfold, eightfold and 21%. Four more cases have no calculated rate. Nearly all the rates are of silanes and germanes, and none is of Mo, W, Ru, Rh or Ir, nor of an exchange between centres, a silylation, an addition to an oxo or a transfer of O.", "In 47 random cases with a rate, most of them small, a separate search from other random starts gave one over ten times higher in 1 (2%), by 300,000 times, and over ten times lower in 2.", "DFT refines only the potential's lowest saddle for a stage, unless that fails. "], "molecules": {"ReF6": {"spin": "doublet", "reacting_bonds": ["Re–F 1.82 Å, order 1.07"], "charges_e": ["Re +0.92"], "dipole_D": 0.0, "symmetry_number": 24}, "N2H4": {"spin": "singlet", "reacting_bonds": ["H–N 1.02 Å, order 0.99"], "dipole_D": 2.04, "symmetry_number": 2}, "Re(NH2NH)F5": {"spin": "doublet", "reacting_bonds": ["Re–N 2.01 Å, order 0.88; summed over that group's 2 donor atoms, 0.96"], "charges_e": ["Re +0.72"], "dipole_D": 8.76, "symmetry_number": 1}, "HF": {"spin": "singlet", "reacting_bonds": ["H–F 0.93 Å, order 0.97"], "dipole_D": 1.9, "symmetry_number": 1}}, "reaction_enthalpy_at_298_K_kJ_mol": {"ωB97M-V": -91.5, "PW6B95-D3(BJ)": -95.6, "PBE0-D3(BJ)": -96.4, "r²SCAN-D4": -79.3, "range": "17.1 kJ/mol, 19% of their mean size", "signs": "agree"}, "of_which_zero_point_kJ_mol": -6.7, "reaction_entropy_at_298_K_J_mol_K": -1.2, "ωB97M-V_reaction_free_energy_at_1_bar_kJ_mol": {"100 °C": -91.1, "200 °C": -91.3, "300 °C": -91.8, "400 °C": -92.5}, "paths": [{"whole_spin": "doublet", "tries": 272, "path": "The lowest found. A lower one may exist.", "stages": [{"saddle_between": "the reactants' complex and the products' complex, by descents in DFT", "imaginary_mode_cm-1": "940i", "enthalpy_over_the_free_reactants_at_298_K_kJ_mol": {"ωB97M-V": 8.8, "PW6B95-D3(BJ)": 2.7, "PBE0-D3(BJ)": 3.9, "r²SCAN-D4": 0.4, "range": "8.4 kJ/mol, of values near zero", "signs": "too near zero to tell"}, "of_which_zero_point_kJ_mol": 3.5, "entropy_at_298_K_J_mol_K": -188.9, "parting": ["Re–F 2.15 Å, order 0.52", "H–N 1.20 Å, order 0.54"], "forming": ["Re–N 2.08 Å, order 0.73; summed over that group's 2 donor atoms, 1.35", "H–F 1.24 Å, order 0.39"], "charge_on_the_first_reactants_atoms_e": -0.55, "spin_on_them": 1.0, "structure_Å": "Re 0.00 0.00 0.00; F -0.66 -1.61 -0.74; F -1.14 0.62 -1.35; F 0.60 0.72 1.64; F 0.65 1.76 -0.46; F -1.56 -0.04 0.99; F 0.81 -1.64 1.12; N 1.45 -0.36 -1.51; H 1.45 -1.28 -1.95; H 1.67 0.43 -2.11; N 2.04 -0.32 -0.25; H 2.64 0.48 -0.08; H 1.80 -1.23 0.49"}], "lowest_complexes_found": [{"what": "the products' complex", "enthalpy_over_the_free_reactants_at_298_K_kJ_mol": {"ωB97M-V": -127.9, "PW6B95-D3(BJ)": -129.5, "PBE0-D3(BJ)": -131.5, "r²SCAN-D4": -117.3, "range": "14.2 kJ/mol, 11% of their mean size", "signs": "agree"}, "entropy_at_298_K_J_mol_K": -131.1, "parting": ["Re–F 3.72 Å, order 0.03", "H–N 2.70 Å, order 0.00"], "forming": ["Re–N 2.00 Å, order 0.90; summed over that group's 2 donor atoms, 0.98", "H–F 0.95 Å, order 0.90"], "charge_on_the_first_reactants_atoms_e": -0.52, "spin_on_them": 1.72}, {"what": "the reactants' complex", "enthalpy_over_the_free_reactants_at_298_K_kJ_mol": {"ωB97M-V": -73.0, "PW6B95-D3(BJ)": -75.6, "PBE0-D3(BJ)": -72.2, "r²SCAN-D4": -78.2, "range": "6.0 kJ/mol, 8% of their mean size", "signs": "agree"}, "entropy_at_298_K_J_mol_K": -171.7, "parting": ["Re–F 1.88 Å, order 0.95", "H–N 1.02 Å, order 0.94"], "forming": ["Re–N 2.24 Å, order 0.61; summed over that group's 2 donor atoms, 0.68", "H–F 2.16 Å, order 0.00"], "charge_on_the_first_reactants_atoms_e": -0.33, "spin_on_them": 1.0}]}], "rates": {"°C": [100, 200, 300, 400], "log10_rate_constant_cm3_per_molecule_and_s": {"ωB97M-V": [-17.3, -16.9, -16.6, -16.3], "PW6B95-D3(BJ)": [-16.4, -16.2, -16.0, -15.8], "PBE0-D3(BJ)": [-16.6, -16.3, -16.1, -15.9], "r²SCAN-D4": [-16.1, -16.0, -15.8, -15.7], "range": [1.2, 0.9, 0.8, 0.6]}, "ωB97M-V_log10_chance_per_collision": [-7.9, -7.5, -7.3, -7.1], "ωB97M-V_limited_at_300_°C_by": "a saddle", "ωB97M-V_tunnelling_factor_at_the_highest_saddle": [1.7, 1.4, 1.3, 1.2]}, "doubts": ["An open 5d shell has strong spin–orbit coupling, which is left out, and can move these energies by tens of kJ/mol.", "Some of these results are doubtful; see the notes after them."], "notes_on_the_results": {"doubts": ["Re(NH2NH)F5 mixes spins (⟨S²⟩ is 1.42 in ωB97M-V, for 0.75), so one determinant describes it poorly, and nothing was projected out.", "A complex mixes spins (⟨S²⟩ is 1.40 in ωB97M-V, for 0.75), so one determinant describes it poorly, and nothing was projected out."]}, "run_times": ["search over shapes, conformers and spins, with the learned potential OrbMol-v2, 4 runs (2 to 11 atoms): 12 to 50 s each on 4 vCPUs (AMD EPYC, Intel Xeon).", "ωB97X-D3(BJ) relaxations and vibrations, and single points in four functionals, in PySCF (7 atoms): 1,198 s on 16 vCPUs (AMD EPYC).", "ωB97X-D3(BJ) relaxations and vibrations, and single points in four functionals, in PySCF, 2 runs (2 to 6 atoms): 10 to 35 s each on 4 vCPUs (AMD EPYC).", "ωB97X-D3(BJ) relaxations and vibrations, and single points in four functionals, in PySCF (11 atoms): 2,964 s on 8 vCPUs (AMD EPYC).", "search for a reaction's path, with the learned potential OrbMol-v2, 2 runs (13 atoms): 397 to 651 s each on 16 vCPUs (AMD EPYC).", "ωB97X-D3(BJ) saddle search and vibrations, and single points in four functionals, in PySCF (13 atoms): 2,778 s on 16 vCPUs (Intel Xeon).", "ωB97X-D3(BJ) relaxation of a complex, its vibrations, and single points in four functionals, in PySCF, 2 runs (13 atoms): 1,456 to 2,504 s each on 16 vCPUs (AMD EPYC, Intel Xeon)."]}